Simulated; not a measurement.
{"series": "On CoCl₂(10-14), one Co atom takes 1 of a neutral base", "what_changes": "the ligand", "about": "These values are gathered from the members' own records, and the series may have further members that aren't given here. A pair of members is compared in the methods that have both. The methods disagree on it if two put it in opposite orders, each by more than any stated margin, and it's otherwise too close to tell if one is within that margin. Signs are counted likewise. A percentage is null where the mean size is within the margin. Agreement between methods doesn't show that they're right.", "quantities": [{"quantity": "the energy to take up the last ligand, in eV", "methods_and_checks": ["A model of a step in thermal atomic layer etching. Materials and reagents are varied systematically, so this pair needn't be a known or workable etch. Each value is the energy of its equation's right side less the left, so a large positive one is a very unfavourable step. What isn't in square brackets is a gas. Each gas is the one written molecule, though some would condense or form dimers, as those of Al and Ga do strongly. Plane-wave PAW DFT, with no zero-point terms. Learned potentials proposed the structures, r²SCAN+rVV10 converged them, and any other method is a single point on those. RPBE has no dispersion term, so can put a state that dispersion binds, as it does a large adsorbed molecule, far too high. This sort of step hasn't been checked against measurements on surfaces. With two or more ligands on the atom, one search alone can miss a far lower form. "], "members": [{"member": "CH₃CN", "note": "[surface] + CH₃CN → [Co with 1 CH₃CN]. HSE06-D3(BJ) is less sure here.", "r²SCAN+rVV10": -0.83, "HSE06-D3(BJ)": -0.77, "rev-vdW-DF2": -0.72, "RPBE": -0.27, "ωB97M-V": -0.79}, {"member": "CO", "note": "[surface] + CO → [Co with 1 CO]. In r²SCAN+rVV10 another spin of the surface lies within 0.3 eV, which the other methods didn't calculate and may prefer. HSE06-D3(BJ) is less sure here.", "r²SCAN+rVV10": -0.63, "HSE06-D3(BJ)": -0.41, "rev-vdW-DF2": -0.68, "RPBE": -0.29, "ωB97M-V": -0.3}, {"member": "DME", "note": "[surface] + DME → [Co with 1 DME]. DME is 1,2-dimethoxyethane. HSE06-D3(BJ) is less sure here.", "r²SCAN+rVV10": -1.08, "HSE06-D3(BJ)": -0.95, "rev-vdW-DF2": -0.83, "RPBE": 0.27, "ωB97M-V": -1.21}, {"member": "NH₃", "note": "[surface] + NH₃ → [Co with 1 NH₃]. HSE06-D3(BJ) is less sure here.", "r²SCAN+rVV10": -1.15, "HSE06-D3(BJ)": -1.08, "rev-vdW-DF2": -1.02, "RPBE": -0.61, "ωB97M-V": -1.14}, {"member": "NMe₃", "note": "[surface] + NMe₃ → [Co with 1 NMe₃]. NMe₃ is trimethylamine. HSE06-D3(BJ) is less sure here.", "r²SCAN+rVV10": -1.17, "HSE06-D3(BJ)": -1.1, "rev-vdW-DF2": -1.04, "RPBE": -0.2, "ωB97M-V": -1.25}, {"member": "N₂H₄", "note": "[surface] + N₂H₄ → [Co with 1 N₂H₄]. With 1 N₂H₄, 1 of the surface's own Cl has gone to a new site, and that state's energy includes this, on which the methods can differ much. HSE06-D3(BJ), RPBE and rev-vdW-DF2 are less sure here.", "r²SCAN+rVV10": -1.4, "HSE06-D3(BJ)": -1.21, "rev-vdW-DF2": -1.39}, {"member": "PEt₃", "note": "[surface] + PEt₃ → [Co with 1 PEt₃]. In r²SCAN+rVV10 another spin of the surface lies within 0.3 eV, which the other methods didn't calculate and may prefer. PEt₃ is triethylphosphine. HSE06-D3(BJ) and rev-vdW-DF2 are less sure here.", "r²SCAN+rVV10": -1.64, "HSE06-D3(BJ)": -1.63, "rev-vdW-DF2": -1.59}, {"member": "THF", "note": "[surface] + THF → [Co with 1 THF]. THF is tetrahydrofuran. HSE06-D3(BJ) is less sure here.", "r²SCAN+rVV10": -1.02, "HSE06-D3(BJ)": -0.93, "rev-vdW-DF2": -0.88, "RPBE": -0.17, "ωB97M-V": -1.07}, {"member": "TMEDA", "note": "[surface] + TMEDA → [Co with 1 TMEDA]. TMEDA is tetramethylethylenediamine. HSE06-D3(BJ) is less sure here.", "r²SCAN+rVV10": -1.66, "HSE06-D3(BJ)": -1.54, "rev-vdW-DF2": -1.42, "RPBE": 0.1, "ωB97M-V": -1.84}, {"member": "en", "note": "[surface] + en → [Co with 1 en]. en is ethylenediamine. HSE06-D3(BJ) is less sure here.", "r²SCAN+rVV10": -1.95, "HSE06-D3(BJ)": -1.83, "rev-vdW-DF2": -1.75, "RPBE": -0.76, "ωB97M-V": -1.99}, {"member": "py", "note": "[surface] + pyridine → [Co with 1 py]. py is pyridine. HSE06-D3(BJ) is less sure here.", "r²SCAN+rVV10": -1.29, "HSE06-D3(BJ)": -1.23, "rev-vdW-DF2": -1.17, "RPBE": -0.51, "ωB97M-V": -1.3}]}, {"quantity": "the energy for the atom to leave with its ligands, in eV", "methods_and_checks": ["A model of a step in thermal atomic layer etching. Materials and reagents are varied systematically, so this pair needn't be a known or workable etch. Each value is the energy of its equation's right side less the left, so a large positive one is a very unfavourable step. What isn't in square brackets is a gas. Each gas is the one written molecule, though some would condense or form dimers, as those of Al and Ga do strongly. Plane-wave PAW DFT, with no zero-point terms. Learned potentials proposed the structures, r²SCAN+rVV10 converged them, and any other method is a single point on those. RPBE has no dispersion term, so can put a state that dispersion binds, as it does a large adsorbed molecule, far too high. This sort of step hasn't been checked against measurements on surfaces. With two or more ligands on the atom, one search alone can miss a far lower form. "], "members": [{"member": "CH₃CN", "note": "[Co with 1 CH₃CN] → [vacancy] + CoCl₂(CH₃CN). HSE06-D3(BJ) is less sure here.", "r²SCAN+rVV10": 2.66, "HSE06-D3(BJ)": 2.86, "rev-vdW-DF2": 1.87, "RPBE": 0.43, "ωB97M-V": 3.06}, {"member": "CO", "note": "[Co with 1 CO] → [vacancy] + CoCl₂(CO). In r²SCAN+rVV10 another spin of the surface lies within 0.3 eV, which the other methods didn't calculate and may prefer. In r²SCAN+rVV10 another spin of CoCl₂(CO) lies within 0.3 eV, which the other methods didn't calculate and may prefer. The Co ion's spin changes, on which methods differ much. HSE06-D3(BJ) is less sure here.", "r²SCAN+rVV10": 2.69, "HSE06-D3(BJ)": 3.36, "rev-vdW-DF2": 1.61, "RPBE": 0.35, "ωB97M-V": 3.63}, {"member": "DME", "note": "[Co with 1 DME] → [vacancy] + CoCl₂(DME). HSE06-D3(BJ) is less sure here.", "r²SCAN+rVV10": 2.41, "HSE06-D3(BJ)": 2.56, "rev-vdW-DF2": 1.74, "RPBE": -0.05, "ωB97M-V": 2.81}, {"member": "NH₃", "note": "[Co with 1 NH₃] → [vacancy] + CoCl₂(NH₃). HSE06-D3(BJ) is less sure here.", "r²SCAN+rVV10": 2.76, "HSE06-D3(BJ)": 2.9, "rev-vdW-DF2": 2.01, "RPBE": 0.58, "ωB97M-V": 3.07}, {"member": "NMe₃", "note": "[Co with 1 NMe₃] → [vacancy] + CoCl₂(NMe₃). HSE06-D3(BJ) is less sure here.", "r²SCAN+rVV10": 2.59, "HSE06-D3(BJ)": 2.78, "rev-vdW-DF2": 1.86, "RPBE": 0.22, "ωB97M-V": 3.0}, {"member": "N₂H₄", "note": "[Co with 1 N₂H₄] → [vacancy] + CoCl₂(N₂H₄). With 1 N₂H₄, 1 of the surface's own Cl has gone to a new site, and that state's energy includes this, on which the methods can differ much. HSE06-D3(BJ), RPBE and rev-vdW-DF2 are less sure here.", "r²SCAN+rVV10": 2.92, "HSE06-D3(BJ)": 2.96, "rev-vdW-DF2": 2.31}, {"member": "PEt₃", "note": "[Co with 1 PEt₃] → [vacancy] + CoCl₂(PEt₃). In r²SCAN+rVV10 another spin of the surface lies within 0.3 eV, which the other methods didn't calculate and may prefer. In r²SCAN+rVV10 another spin of CoCl₂(PEt₃) lies within 0.3 eV, which the other methods didn't calculate and may prefer. HSE06-D3(BJ) and rev-vdW-DF2 are less sure here.", "r²SCAN+rVV10": 2.82, "HSE06-D3(BJ)": 3.08, "rev-vdW-DF2": 2.15, "RPBE": 0.18}, {"member": "THF", "note": "[Co with 1 THF] → [vacancy] + CoCl₂(THF). HSE06-D3(BJ) is less sure here.", "r²SCAN+rVV10": 2.81, "HSE06-D3(BJ)": 2.96, "rev-vdW-DF2": 2.11, "RPBE": 0.51, "ωB97M-V": 3.15}, {"member": "TMEDA", "note": "[Co with 1 TMEDA] → [vacancy] + CoCl₂(TMEDA). HSE06-D3(BJ) is less sure here.", "r²SCAN+rVV10": 2.13, "HSE06-D3(BJ)": 2.27, "rev-vdW-DF2": 1.45, "RPBE": -0.64, "ωB97M-V": 2.6}, {"member": "en", "note": "[Co with 1 en] → [vacancy] + CoCl₂(en). HSE06-D3(BJ) is less sure here.", "r²SCAN+rVV10": 2.61, "HSE06-D3(BJ)": 2.71, "rev-vdW-DF2": 1.93, "RPBE": 0.16, "ωB97M-V": 2.96}, {"member": "py", "note": "[Co with 1 py] → [vacancy] + CoCl₂(py). HSE06-D3(BJ) is less sure here.", "r²SCAN+rVV10": 2.71, "HSE06-D3(BJ)": 2.87, "rev-vdW-DF2": 1.96, "RPBE": 0.41, "ωB97M-V": 3.06}]}, {"quantity": "the energy of the whole removal from this site, in eV", "methods_and_checks": ["A model of a step in thermal atomic layer etching. Materials and reagents are varied systematically, so this pair needn't be a known or workable etch. Each value is the energy of its equation's right side less the left, so a large positive one is a very unfavourable step. What isn't in square brackets is a gas. Each gas is the one written molecule, though some would condense or form dimers, as those of Al and Ga do strongly. Plane-wave PAW DFT, with no zero-point terms. Learned potentials proposed the structures, r²SCAN+rVV10 converged them, and any other method is a single point on those. RPBE has no dispersion term, so can put a state that dispersion binds, as it does a large adsorbed molecule, far too high. This sort of step hasn't been checked against measurements on surfaces. With two or more ligands on the atom, one search alone can miss a far lower form. "], "members": [{"member": "CH₃CN", "note": "[surface] + CH₃CN → [vacancy] + CoCl₂(CH₃CN). HSE06-D3(BJ) is less sure here.", "r²SCAN+rVV10": 1.83, "HSE06-D3(BJ)": 2.1, "rev-vdW-DF2": 1.15, "RPBE": 0.16, "ωB97M-V": 2.27}, {"member": "CO", "note": "[surface] + CO → [vacancy] + CoCl₂(CO). In r²SCAN+rVV10 another spin of CoCl₂(CO) lies within 0.3 eV, which the other methods didn't calculate and may prefer. The Co ion's spin changes, on which methods differ much. HSE06-D3(BJ) is less sure here.", "r²SCAN+rVV10": 2.06, "HSE06-D3(BJ)": 2.95, "rev-vdW-DF2": 0.93, "RPBE": 0.06, "ωB97M-V": 3.33}, {"member": "DME", "note": "[surface] + DME → [vacancy] + CoCl₂(DME). HSE06-D3(BJ) is less sure here.", "r²SCAN+rVV10": 1.33, "HSE06-D3(BJ)": 1.61, "rev-vdW-DF2": 0.91, "RPBE": 0.22, "ωB97M-V": 1.6}, {"member": "NH₃", "note": "[surface] + NH₃ → [vacancy] + CoCl₂(NH₃). HSE06-D3(BJ) is less sure here.", "r²SCAN+rVV10": 1.61, "HSE06-D3(BJ)": 1.82, "rev-vdW-DF2": 0.99, "RPBE": -0.03, "ωB97M-V": 1.94}, {"member": "NMe₃", "note": "[surface] + NMe₃ → [vacancy] + CoCl₂(NMe₃). HSE06-D3(BJ) is less sure here.", "r²SCAN+rVV10": 1.41, "HSE06-D3(BJ)": 1.69, "rev-vdW-DF2": 0.83, "RPBE": 0.02, "ωB97M-V": 1.75}, {"member": "N₂H₄", "note": "[surface] + N₂H₄ → [vacancy] + CoCl₂(N₂H₄). HSE06-D3(BJ), RPBE and rev-vdW-DF2 are less sure here.", "r²SCAN+rVV10": 1.52, "HSE06-D3(BJ)": 1.75, "rev-vdW-DF2": 0.92, "RPBE": -0.04, "ωB97M-V": 1.86}, {"member": "PEt₃", "note": "[surface] + PEt₃ → [vacancy] + CoCl₂(PEt₃). In r²SCAN+rVV10 another spin of CoCl₂(PEt₃) lies within 0.3 eV, which the other methods didn't calculate and may prefer. HSE06-D3(BJ) and rev-vdW-DF2 are less sure here.", "r²SCAN+rVV10": 1.18, "HSE06-D3(BJ)": 1.45, "rev-vdW-DF2": 0.56, "RPBE": -0.31, "ωB97M-V": 1.67}, {"member": "THF", "note": "[surface] + THF → [vacancy] + CoCl₂(THF). HSE06-D3(BJ) is less sure here.", "r²SCAN+rVV10": 1.8, "HSE06-D3(BJ)": 2.03, "rev-vdW-DF2": 1.23, "RPBE": 0.34, "ωB97M-V": 2.08}, {"member": "TMEDA", "note": "[surface] + TMEDA → [vacancy] + CoCl₂(TMEDA). HSE06-D3(BJ) is less sure here.", "r²SCAN+rVV10": 0.47, "HSE06-D3(BJ)": 0.73, "rev-vdW-DF2": 0.03, "RPBE": -0.54, "ωB97M-V": 0.76}, {"member": "en", "note": "[surface] + en → [vacancy] + CoCl₂(en). HSE06-D3(BJ) is less sure here.", "r²SCAN+rVV10": 0.66, "HSE06-D3(BJ)": 0.88, "rev-vdW-DF2": 0.19, "RPBE": -0.6, "ωB97M-V": 0.98}, {"member": "py", "note": "[surface] + pyridine → [vacancy] + CoCl₂(py). HSE06-D3(BJ) is less sure here.", "r²SCAN+rVV10": 1.43, "HSE06-D3(BJ)": 1.64, "rev-vdW-DF2": 0.8, "RPBE": -0.1, "ωB97M-V": 1.76}], "agreement": {"margin": 0.03, "all methods but RPBE": {"on_each_member's_sign": {"agree": 10, "disagree": 0, "too_close_to_tell": 1}, "on_each_pair's_order": {"agree": 44, "disagree": 7, "too_close_to_tell": 4}}, "all methods": {"on_each_member's_sign": {"agree": 4, "disagree": 5, "too_close_to_tell": 2}, "on_each_pair's_order": {"agree": 38, "disagree": 14, "too_close_to_tell": 3}}, "HSE06-D3(BJ) against r²SCAN+rVV10": {"on_each_member's_sign": {"agree": 11, "disagree": 0}, "on_each_pair's_order": {"agree": 52, "disagree": 0, "too_close_to_tell": 3}, "mean_difference": 0.305, "mean_absolute_difference_as_percent_of_the_mean_size": 21.9, "mean_absolute_difference_in_changes_between_members_as_percent_of_their_mean_size": 26.3}, "rev-vdW-DF2 against r²SCAN+rVV10": {"on_each_member's_sign": {"agree": 10, "disagree": 0, "too_close_to_tell": 1}, "on_each_pair's_order": {"agree": 45, "disagree": 5, "too_close_to_tell": 5}, "mean_difference": -0.615, "mean_absolute_difference_as_percent_of_the_mean_size": 44.2, "mean_absolute_difference_in_changes_between_members_as_percent_of_their_mean_size": 33.8}, "ωB97M-V against r²SCAN+rVV10": {"on_each_member's_sign": {"agree": 11, "disagree": 0}, "on_each_pair's_order": {"agree": 52, "disagree": 1, "too_close_to_tell": 2}, "mean_difference": 0.427, "mean_absolute_difference_as_percent_of_the_mean_size": 30.7, "mean_absolute_difference_in_changes_between_members_as_percent_of_their_mean_size": 41.8}, "RPBE against r²SCAN+rVV10": {"on_each_member's_sign": {"agree": 4, "disagree": 5, "too_close_to_tell": 2}, "on_each_pair's_order": {"agree": 41, "disagree": 11, "too_close_to_tell": 3}, "mean_difference": -1.47, "mean_absolute_difference_as_percent_of_the_mean_size": 105.4, "mean_absolute_difference_in_changes_between_members_as_percent_of_their_mean_size": 57.7}}}, {"quantity": "the energy of the whole removal from the bulk crystal, in eV", "methods_and_checks": ["A model of a step in thermal atomic layer etching. Materials and reagents are varied systematically, so this pair needn't be a known or workable etch. Each value is the energy of its equation's right side less the left, so a large positive one is a very unfavourable step. What isn't in square brackets is a gas. Each gas is the one written molecule, though some would condense or form dimers, as those of Al and Ga do strongly. Plane-wave PAW DFT, with no zero-point terms. Learned potentials proposed the structures, r²SCAN+rVV10 converged them, and any other method is a single point on those. RPBE has no dispersion term, so can put a state that dispersion binds, as it does a large adsorbed molecule, far too high. This sort of step hasn't been checked against measurements on surfaces. With two or more ligands on the atom, one search alone can miss a far lower form. "], "members": [{"member": "CH₃CN", "note": "[Co's share of the crystal] + CH₃CN → CoCl₂(CH₃CN).", "r²SCAN+rVV10": 1.29, "HSE06-D3(BJ)": 1.42, "rev-vdW-DF2": 0.91, "RPBE": 0.05, "ωB97M-V": 1.54}, {"member": "CO", "note": "[Co's share of the crystal] + CO → CoCl₂(CO). In r²SCAN+rVV10 another spin of CoCl₂(CO) lies within 0.3 eV, which the other methods didn't calculate and may prefer. The Co ion's spin changes, on which methods differ much.", "r²SCAN+rVV10": 1.51, "HSE06-D3(BJ)": 2.28, "rev-vdW-DF2": 0.69, "RPBE": -0.05, "ωB97M-V": 2.6}, {"member": "DME", "note": "[Co's share of the crystal] + DME → CoCl₂(DME).", "r²SCAN+rVV10": 0.78, "HSE06-D3(BJ)": 0.94, "rev-vdW-DF2": 0.68, "RPBE": 0.11, "ωB97M-V": 0.87}, {"member": "NH₃", "note": "[Co's share of the crystal] + NH₃ → CoCl₂(NH₃).", "r²SCAN+rVV10": 1.07, "HSE06-D3(BJ)": 1.15, "rev-vdW-DF2": 0.75, "RPBE": -0.13, "ωB97M-V": 1.21}, {"member": "NMe₃", "note": "[Co's share of the crystal] + NMe₃ → CoCl₂(NMe₃).", "r²SCAN+rVV10": 0.87, "HSE06-D3(BJ)": 1.01, "rev-vdW-DF2": 0.59, "RPBE": -0.09, "ωB97M-V": 1.02}, {"member": "N₂H₄", "note": "[Co's share of the crystal] + N₂H₄ → CoCl₂(N₂H₄).", "r²SCAN+rVV10": 0.97, "HSE06-D3(BJ)": 1.08, "rev-vdW-DF2": 0.68, "RPBE": -0.14, "ωB97M-V": 1.13}, {"member": "PEt₃", "note": "[Co's share of the crystal] + PEt₃ → CoCl₂(PEt₃). In r²SCAN+rVV10 another spin of CoCl₂(PEt₃) lies within 0.3 eV, which the other methods didn't calculate and may prefer.", "r²SCAN+rVV10": 0.63, "HSE06-D3(BJ)": 0.78, "rev-vdW-DF2": 0.33, "RPBE": -0.42, "ωB97M-V": 0.94}, {"member": "THF", "note": "[Co's share of the crystal] + THF → CoCl₂(THF).", "r²SCAN+rVV10": 1.25, "HSE06-D3(BJ)": 1.36, "rev-vdW-DF2": 1.0, "RPBE": 0.23, "ωB97M-V": 1.35}, {"member": "TMEDA", "note": "[Co's share of the crystal] + TMEDA → CoCl₂(TMEDA).", "r²SCAN+rVV10": -0.08, "HSE06-D3(BJ)": 0.06, "rev-vdW-DF2": -0.2, "RPBE": -0.65, "ωB97M-V": 0.03}, {"member": "en", "note": "[Co's share of the crystal] + en → CoCl₂(en).", "r²SCAN+rVV10": 0.11, "HSE06-D3(BJ)": 0.2, "rev-vdW-DF2": -0.04, "RPBE": -0.71, "ωB97M-V": 0.25}, {"member": "py", "note": "[Co's share of the crystal] + pyridine → CoCl₂(py).", "r²SCAN+rVV10": 0.88, "HSE06-D3(BJ)": 0.97, "rev-vdW-DF2": 0.57, "RPBE": -0.21, "ωB97M-V": 1.03}], "agreement": {"margin": 0.03, "all methods but RPBE": {"on_each_member's_sign": {"agree": 9, "disagree": 2}, "on_each_pair's_order": {"agree": 44, "disagree": 7, "too_close_to_tell": 4}}, "all methods": {"on_each_member's_sign": {"agree": 3, "disagree": 8}, "on_each_pair's_order": {"agree": 38, "disagree": 14, "too_close_to_tell": 3}}, "HSE06-D3(BJ) against r²SCAN+rVV10": {"on_each_member's_sign": {"agree": 10, "disagree": 1}, "on_each_pair's_order": {"agree": 53, "disagree": 0, "too_close_to_tell": 2}, "mean_difference": 0.179, "mean_absolute_difference_as_percent_of_the_mean_size": 20.9, "mean_absolute_difference_in_changes_between_members_as_percent_of_their_mean_size": 26.3}, "rev-vdW-DF2 against r²SCAN+rVV10": {"on_each_member's_sign": {"agree": 10, "disagree": 1}, "on_each_pair's_order": {"agree": 45, "disagree": 6, "too_close_to_tell": 4}, "mean_difference": -0.302, "mean_absolute_difference_as_percent_of_the_mean_size": 35.2, "mean_absolute_difference_in_changes_between_members_as_percent_of_their_mean_size": 34.8}, "ωB97M-V against r²SCAN+rVV10": {"on_each_member's_sign": {"agree": 10, "disagree": 0, "too_close_to_tell": 1}, "on_each_pair's_order": {"agree": 53, "disagree": 1, "too_close_to_tell": 1}, "mean_difference": 0.245, "mean_absolute_difference_as_percent_of_the_mean_size": 28.5, "mean_absolute_difference_in_changes_between_members_as_percent_of_their_mean_size": 41.5}, "RPBE against r²SCAN+rVV10": {"on_each_member's_sign": {"agree": 4, "disagree": 7}, "on_each_pair's_order": {"agree": 41, "disagree": 12, "too_close_to_tell": 2}, "mean_difference": -1.03, "mean_absolute_difference_as_percent_of_the_mean_size": 119.6, "mean_absolute_difference_in_changes_between_members_as_percent_of_their_mean_size": 57.5}}}]}